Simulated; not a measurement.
{"reaction": "ReF6 + AlI3 → ReF5I + AlFI2", "what": "Exchange of ligands in the gas: F on Re changes places with I on the Al of AlI3.", "about": "One reaction of two uncharged molecules in the gas. The first is a precursor for atomic layer or chemical vapour deposition, a fragment of one or the product of its earlier exchanges, and the other a co-reactant, etchant, by-product or radical that it may meet. Such reactions run where doses overlap, and are only analogues of those on a surface. The reaction was listed by rule, so the same pair may react faster in another way, and its molecules may never have been made. Each is taken as a monomer, though some, such as BH3 and many of Al's, dimerise. Formulas show which atoms are joined, and no multiple bonds.", "method": {"program": "PySCF 2.15.1, in Gaussian basis sets with density fitting. Elements beyond Kr have scalar-relativistic core potentials, and lighter ones no relativity.", "search": "The learned potential OrbMol-v2 searched each molecule's shapes, conformers and spins. It sought the path from random guesses with the bonds half made, and by drawing the free molecules together, and followed each saddle down on both sides. Isomers of one complex are taken to interconvert freely.", "structures": "The lowest few forms of each molecule and the lowest path's saddles were relaxed in ωB97X-D3(BJ), in def2-TZVP with def2-SVP on C and H. So were that path's intermediates, and the reactants' complex and the deepest one where the potential binds them by over 34 kJ/mol, in one whole spin. That functional also gave the harmonic vibrations (by finite differences), the dipoles, the Mayer bond orders and the Hirshfeld charges, whose free atoms are spherical, spin-restricted Hartree–Fock ones.", "energies": "Single points on those structures in def2-TZVPD, with no counterpoise correction. ωB97M-V is the main method, and each molecule has the spin that is lowest in it. Open shells are unrestricted, and so is a singlet saddle, pair's complex or molecule with a partly filled d shell, where ωB97X-D3(BJ) finds that lower. Those states were tested for stability only in that functional, from which the others start. The d⁰ molecules of Cr, Ru and Os were tested too, unless a doubt says otherwise, but are taken as open shells only where all four functionals prefer that by 8 kJ/mol or more, since exact exchange favours it. Other singlet molecules are restricted and untested. r²SCAN has no exact exchange, and usually puts barriers too low. Spin–orbit coupling is left out, but for the levels of free O, OH and halogen atoms, which are from separate first-order PBE0 runs in our DFT code.", "CCSD(T)": "On restricted Hartree–Fock orbitals with a frozen core, in def2-TZVPP, plus MP2's change on going to def2-QZVPP. It isn't extrapolated to a complete basis. Transition metals' outer s and p shells, and the d shells of Ga to Br and In to I, are correlated in these valence bases with no counterpoise correction, which overbinds their saddles and complexes (by up to 26 kJ/mol, or 39%, in a few tests in MP2).", "thermal_terms": "Ideal gases at 1 bar, of rigid rotors with unscaled harmonic vibrations, each in one conformer. The entropy of modes under about 100 cm⁻¹ is damped by Grimme's formula. All the methods share these terms.", "rates": "Transition-state theory from the free reactants over each saddle, with Eckart's tunnelling. That is in series with their meeting, as hard spheres 5 Å across, and with the products' parting, by detailed balance with such a meeting (or for a single product, with its falling apart at kT/h). They're forward rates, in the limit of high pressure, with any complex in a steady state. An error of 10 kJ/mol changes one eightfold at 300 °C. The shared entropies' error can be tenfold too, and isn't in the spread."}, "known_errors": ["Against measurements on small molecules, ωB97M-V missed three of our five marks. Its reaction enthalpies are off by 7 kJ/mol on average (8%) in 27 cases with no transition metal, which passed, and by 20 (24%) in 14 with one, which missed. Its 16 rates of abstraction are off threefold on average, which passed. Its 12 other rates are off twentyfold, and their changes between like cases by 106%, which missed. The worst are its only two of transition metals: Ti(NMe2)4 with NH3 is ten million times too slow, for no known reason, and Fe(CO)4 with H2, which changes spin, 20,000 times too fast. Its 20 activation energies are off by 7 kJ/mol (42%), which missed. In that order CCSD(T), which lacks that Ti case, is off by 6%, 16%, elevenfold, eightfold and 21%. Four more cases have no calculated rate. Nearly all the rates are of silanes and germanes, and none is of Mo, W, Ru, Rh or Ir, nor of an exchange between centres, a silylation, an addition to an oxo or a transfer of O.", "In 47 random cases with a rate, most of them small, a separate search from other random starts gave one over ten times higher in 1 (2%), by 300,000 times, and over ten times lower in 2.", "DFT refines only the potential's lowest saddle for a stage, unless that fails. "], "molecules": {"ReF6": {"spin": "doublet", "reacting_bonds": ["Re–F 1.82 Å, order 1.07"], "charges_e": ["Re +0.92"], "dipole_D": 0.0, "symmetry_number": 24}, "AlI3": {"spin": "singlet", "reacting_bonds": ["Al–I 2.43 Å, order 1.29"], "charges_e": ["Al +0.35"], "dipole_D": 0.01, "symmetry_number": 6}, "ReF5I": {"spin": "doublet", "reacting_bonds": ["Re–I 2.56 Å, order 1.31"], "charges_e": ["Re +0.77"], "dipole_D": 2.5, "symmetry_number": 4}, "AlFI2": {"spin": "singlet", "reacting_bonds": ["Al–F 1.64 Å, order 1.14"], "charges_e": ["Al +0.50"], "dipole_D": 0.93, "symmetry_number": 2}}, "reaction_enthalpy_at_298_K_kJ_mol": {"ωB97M-V": -15.2, "PW6B95-D3(BJ)": -28.1, "PBE0-D3(BJ)": -20.8, "r²SCAN-D4": -26.3, "CCSD(T)": -37.8, "range": "22.6 kJ/mol, 88% of their mean size", "signs": "agree"}, "of_which_zero_point_kJ_mol": 2.0, "reaction_entropy_at_298_K_J_mol_K": 17.1, "ωB97M-V_reaction_free_energy_at_1_bar_kJ_mol": {"100 °C": -21.9, "200 °C": -24.0, "300 °C": -26.2, "400 °C": -28.5}, "paths": [{"whole_spin": "doublet", "tries": 192, "path": "The lowest found. A lower one may exist.", "stages": [{"saddle_between": "the reactants' complex and an intermediate with both the old and the new bonds, by descents in DFT", "imaginary_mode_cm-1": "84i", "enthalpy_over_the_free_reactants_at_298_K_kJ_mol": {"ωB97M-V": 3.7, "PW6B95-D3(BJ)": -0.9, "PBE0-D3(BJ)": 7.0, "r²SCAN-D4": -1.9, "range": "8.9 kJ/mol, of values near zero", "signs": "too near zero to tell"}, "of_which_zero_point_kJ_mol": 5.8, "entropy_at_298_K_J_mol_K": -173.0, "parting": ["Re–F 1.97 Å, order 0.58", "Al–I 2.48 Å, order 1.01"], "forming": ["Re–I 3.63 Å, order 0.28", "Al–F 1.91 Å, order 0.43"], "charge_on_the_first_reactants_atoms_e": 0.21, "spin_on_them": 0.97, "structure_Å": "Re 0.00 0.00 0.00; F -0.04 1.02 -1.50; F -0.20 1.53 0.98; F -1.81 -0.07 0.21; F 1.00 -1.17 -1.23; F -0.17 -1.50 1.01; F 1.70 0.19 0.63; Al 0.60 -2.09 -2.86; I 1.54 -0.63 -4.58; I -1.85 -1.90 -2.48; I 1.59 -4.28 -2.46"}, {"saddle_between": "an intermediate with both the old and the new bonds and the products' complex, by descents in DFT", "imaginary_mode_cm-1": "65i", "enthalpy_over_the_free_reactants_at_298_K_kJ_mol": {"ωB97M-V": -13.1, "PW6B95-D3(BJ)": -25.2, "PBE0-D3(BJ)": -14.1, "r²SCAN-D4": -25.8, "range": "12.7 kJ/mol, 65% of their mean size", "signs": "agree"}, "of_which_zero_point_kJ_mol": 6.0, "entropy_at_298_K_J_mol_K": -182.1, "parting": ["Re–F 2.48 Å, order 0.18", "Al–I 2.71 Å, order 0.52"], "forming": ["Re–I 2.66 Å, order 0.92", "Al–F 1.71 Å, order 0.84"], "charge_on_the_first_reactants_atoms_e": -0.14, "spin_on_them": 0.98, "structure_Å": "Re 0.00 0.00 0.00; F -1.28 0.80 -1.07; F 0.16 1.76 0.45; F -1.17 -0.17 1.42; F -0.78 -1.41 -0.91; F 0.90 -1.44 0.67; F 2.07 0.56 1.25; Al 3.42 0.75 0.23; I 4.18 3.05 -0.03; I 4.99 -1.12 0.29; I 1.83 0.28 -1.91"}], "lowest_complexes_found": [{"what": "an intermediate with both the old and the new bonds", "enthalpy_over_the_free_reactants_at_298_K_kJ_mol": {"ωB97M-V": -22.8, "PW6B95-D3(BJ)": -31.5, "PBE0-D3(BJ)": -18.3, "r²SCAN-D4": -21.1, "range": "13.2 kJ/mol, 56% of their mean size", "signs": "agree"}, "entropy_at_298_K_J_mol_K": -171.4, "parting": ["Re–F 2.22 Å, order 0.32", "Al–I 2.63 Å, order 0.61"], "forming": ["Re–I 2.75 Å, order 0.83", "Al–F 1.75 Å, order 0.73"], "charge_on_the_first_reactants_atoms_e": -0.15, "spin_on_them": 1.02}, {"what": "the reactants' complex", "enthalpy_over_the_free_reactants_at_298_K_kJ_mol": {"ωB97M-V": -36.3, "PW6B95-D3(BJ)": -45.4, "PBE0-D3(BJ)": -37.9, "r²SCAN-D4": -51.3, "range": "15.0 kJ/mol, 35% of their mean size", "signs": "agree"}, "entropy_at_298_K_J_mol_K": -159.2, "parting": ["Re–F 1.94 Å, order 0.65", "Al–I 2.46 Å, order 1.17"], "forming": ["Re–I 4.36 Å, order 0.04", "Al–F 1.97 Å, order 0.36"], "charge_on_the_first_reactants_atoms_e": 0.26, "spin_on_them": 1.0}]}], "rates": {"°C": [100, 200, 300, 400], "log10_rate_constant_cm3_per_molecule_and_s": {"ωB97M-V": [-16.1, -16.0, -15.9, -15.8], "PW6B95-D3(BJ)": [-15.5, -15.5, -15.5, -15.4], "PBE0-D3(BJ)": [-16.6, -16.4, -16.2, -16.1], "r²SCAN-D4": [-15.3, -15.4, -15.4, -15.4], "range": [1.3, 1.0, 0.8, 0.7]}, "ωB97M-V_log10_chance_per_collision": [-6.4, -6.3, -6.2, -6.2], "ωB97M-V_limited_at_300_°C_by": "a saddle", "ωB97M-V_tunnelling_factor_at_the_highest_saddle": [1.0, 1.0, 1.0, 1.0]}, "doubts": ["An open 5d shell has strong spin–orbit coupling, which is left out, and can move these energies by tens of kJ/mol.", "Some of these results are doubtful; see the notes after them."], "notes_on_the_results": {"doubts": ["Its highest saddle lies below the free reactants in electronic energy, where transition-state theory overstates the rate. No barrier was sought on the way into the complex before it."]}, "run_times": ["search over shapes, conformers and spins, with the learned potential OrbMol-v2, 4 runs (4 to 7 atoms): 13 to 22 s each on 4 vCPUs (AMD EPYC, Intel Xeon).", "ωB97X-D3(BJ) relaxations and vibrations, and single points in four functionals, in PySCF, 2 runs (7 atoms): 1,198 to 3,534 s each on 16 vCPUs (AMD EPYC).", "ωB97X-D3(BJ) relaxations and vibrations, and single points in four functionals, in PySCF, 2 runs (4 atoms): 112 to 127 s each on 8 vCPUs (AMD EPYC).", "search for a reaction's path, with the learned potential OrbMol-v2, 2 runs (11 atoms): 230 to 250 s each on 16 vCPUs (Intel Xeon).", "ωB97X-D3(BJ) saddle search and vibrations, and single points in four functionals, in PySCF, 2 runs (11 atoms): 11,508 to 13,089 s each on 16 vCPUs (Intel Xeon).", "ωB97X-D3(BJ) relaxation of a complex, in PySCF (11 atoms): 6,927 s on 16 vCPUs (AMD EPYC).", "ωB97X-D3(BJ) relaxation of a complex, its vibrations, and single points in four functionals, in PySCF, 2 runs (11 atoms): 4,982 to 6,471 s each on 16 vCPUs (AMD EPYC).", "CCSD(T) in a triple-zeta basis, and MP2 in that and a quadruple-zeta one, in PySCF (7 atoms): 3,675 s on 16 vCPUs (AMD EPYC).", "CCSD(T) in a triple-zeta basis, and MP2 in that and a quadruple-zeta one, in PySCF, 2 runs (4 atoms): 117 to 289 s each on 8 vCPUs (AMD EPYC).", "CCSD(T) in a triple-zeta basis, and MP2 in that and a quadruple-zeta one, in PySCF (7 atoms): 6,161 s on 32 vCPUs (Intel Xeon)."]}